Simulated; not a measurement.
{"series": "W clusters on bare bixbyite In₂O₃(111)", "what_changes": "the number of atoms", "about": "These values are gathered from the members' own records, and the series may have further members that aren't given here. A pair of members is compared in the methods that have both. The methods disagree on it if two put it in opposite orders, each by more than any stated margin, and it's otherwise too close to tell if one is within that margin. Signs are counted likewise. A percentage is null where the mean size is within the margin. Agreement between methods doesn't show that they're right.", "quantities": [{"quantity": "energy per atom over the bulk metal, in eV", "methods_and_checks": ["Slab DFT in our DFT code, on the lowest flat and heaped clusters that a search with learned potentials and DFT found. Each semilocal method relaxed those, and any hybrid's or VASP's values are single points. A positive binding is a gain. One that breaks or much stretches a bond of the slab counts as reacted, and is used only where no other was found, or where most clusters react. A cluster is heaped if an atom sits on top of others, or stands over 1.2 Å above one and clearly further from the slab, so an upright one counts. Any other is called flat, and can be tilted, puckered or even three-dimensional. Either may be a saddle. This method missed our own marks against measurements. In r²SCAN+rVV10, dimers' binding on metals had a median error of 47% (0.09 eV; always guessing the measured median gives 34%), too strong in 6 of 14, with the right sign in 10 of 11 changes over 0.1 eV. Lone atoms' binding, nearly all on metals, had a median error of 26% (0.53 eV; always guessing the measured median gives 15%), too strong in 21 of 26, with the right sign in 48 of 62 changes over 0.1 eV. Whether the flat cluster of six is the lower gave the observed wetting in 50 of 59 pairs, and wrongly said 'wets' in 9 and 'does not wet' in 0, while guessing that metals alone are wetted gets 50. No nitride, silica or passivated face was among these. The search can miss a form's lowest cluster, and the slab, its mesh or a sheet's cell can be too small. A search of twice the effort from another seed, on 25 random pairs whose surface mostly stays intact, ended over 0.1 eV lower for 8 of 129 structures and as much higher for 1 (by at most 1.2 eV, or 11% of that one's binding against free atoms). It found 6 forms that the first hadn't, and missed 3. With a denser mesh (and a metal one layer thicker) or a wider sheet, the binding per atom of 12 clusters of four against free atoms moved by at most 0.09 eV (2%). Heaped less flat moved by at most 0.11 eV (10% of its mean size), but for one case whose new search missed the lowest heap, by 2.0 eV."], "members": [{"member": "2 atoms", "note": "The surface reacts, and a lower structure may well have been missed.", "r²SCAN+rVV10": 0.36, "PBEsol": -0.53, "rev-vdW-DF2": -1.16}, {"member": "3 atoms", "note": "The surface reacts, and a lower structure may well have been missed.", "r²SCAN+rVV10": 0.6, "PBEsol": 0.08, "rev-vdW-DF2": -0.43}], "agreement": {"margin": 0.04, "all methods": {"on_each_member's_sign": {"agree": 0, "disagree": 2}, "on_each_pair's_order": {"agree": 1, "disagree": 0}}, "PBEsol against r²SCAN+rVV10": {"on_each_member's_sign": {"agree": 1, "disagree": 1}, "on_each_pair's_order": {"agree": 1, "disagree": 0}, "mean_difference": -0.705, "mean_absolute_difference_as_percent_of_the_mean_size": 146.9, "mean_absolute_difference_in_changes_between_members_as_percent_of_their_mean_size": 154.2}, "rev-vdW-DF2 against r²SCAN+rVV10": {"on_each_member's_sign": {"agree": 0, "disagree": 2}, "on_each_pair's_order": {"agree": 1, "disagree": 0}, "mean_difference": -1.27, "mean_absolute_difference_as_percent_of_the_mean_size": 265.6, "mean_absolute_difference_in_changes_between_members_as_percent_of_their_mean_size": 204.2}}}]}